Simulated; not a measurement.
{"material": "P6/mmm HfB₂(11-20) on Pca2₁ HfO₂(100)", "family": "metals on semiconductors and insulators", "design": {"substrate": "HfO2 Pca2_1", "film": "HfB2", "fit": 1}, "method": "One abrupt interface between two stoichiometric slabs in vacuum, at 0 K, with the film strained to the substrate. Indices are on the axes of each space group's standard setting. Each crystal was relaxed beforehand in r²SCAN+rVV10 in VASP. The learned potential PET-MAD ranked its faces and endings, and with D3 chose the arrangement, and but for magnetic metals and some other magnets set the film's thinning and inner displacements and each slab's far face, which DFT holds as they are. r²SCAN+rVV10 in our DFT code (PAW, 480 eV, dipole correction) relaxed up to 6 Å on each side of the interface, and the same atoms of each slab alone, for up to three pairs of endings. The values are those of the pair with the highest work of separation less the cost of its two cuts, which is the potential's less what the bare slabs gain in DFT. Band edges are those of the unstrained bulk crystals in HSE06, plus any spin–orbit shift from r²SCAN in VASP, lined up by the atoms' potentials in each slab's middle, and followed to the interface along any field there.", "check_against_measurements": {"summary": "The barriers were compared with published measurements on 249 pairs, whatever face was measured and with a pair's two barriers related by its measured gap, and were 0.45 eV off for electrons and 0.53 for holes (root mean square), with the largest misses on wide gaps. Their differences between two substrates under one metal beat predicting none, though for electrons only narrowly without the gaps of over 5 eV, but those between two metals on one substrate didn't: they were 0.44 eV off against 0.38, though 70% of those measured at 0.2 eV or more had the right sign. The works were compared with those of 62 pairs, mostly from liquid drops on ceramics or glass and then raised by 28% (the median by which the solid metals' calculated surface energies exceed their liquids' measured surface tensions), and were 0.76 J/m² too high on average, most of all on nitrides, SiC and diamond, and their differences were worse than predicting none (1.04 against 0.54 J/m²). The dipole is unchecked. Where two metals' barriers were calculated to differ by 0.65 eV or more, the measured difference was typically a third of that, so a ranking of metals is the calculation's, and may not hold in real contacts. The 25 electron barriers that were calculated at 0.6 eV or less, with 1.5 eV or more for holes, were 0.5 eV too low on average. About a fifth of the library was added after this comparison: most of its magnets, ordered alloys and semimetals, every crystal of over 24 atoms, and those with Pr, Nd or a noble gas. Eleven electron barriers with those metals, seven of them Cr's, were then 0.77 eV off, or 0.43 without Cr on BN, which was 2.2 eV too low. Three more were stopped unfinished.", "properties": {"electron barrier": {"bar": "missed, with an error in a change of substrate of 0.63 eV, against a bar of 0.40 and 1.31 for predicting no change", "least_change_taken_as_resolved": "0.65 eV"}, "hole barrier": {"bar": "missed, with an error in a change of substrate of 0.80 eV, against a bar of 0.40 and 1.71 for predicting no change", "least_change_taken_as_resolved": "0.8 eV"}}, "failed": {"a barrier's change between two metals on one substrate": "an error of 0.44 eV, against a bar of 0.40 and 0.38 for predicting no change", "work of separation": "an error in a change of 1.04 J/m², against a bar of 0.45 and 0.54 for predicting no change"}}, "known_limit": "Against measurements of liquid metals on crystals with a gap, this method's works of separation did worse than predicting no change. They are those of ideal, clean faces, and can be many times the measured ones, above all on diamond, SiC and nitrides.", "warnings": ["Nothing tests how far the two crystals would react in time, or whether this interface could be grown. Other faces, endings or oxygen contents can give very different values."], "caution": "Some of these results are doubtful; see the notes after them.", "substrate": {"formula": "HfO2", "space_group": "Pca2_1", "lattice_lengths_A": [5.223, 5.015, 5.037], "face": "(100)", "cells_in_the_ending": 1, "outer_planes_before_relaxing": "O, O at 0.5 Å, Hf at 1.1 Å, Hf at 1.4 Å (the cut goes through a plane of O₂, and leaves it partly filled, with O)", "on_the_relaxed_bare_face": "each element's outermost atom lies at a depth of 0.0 Å for O and 0.9 Å for Hf", "hse06_gap_eV": 6.04, "r2scan_rvv10_gap_without_spin_orbit_coupling_eV": 4.95, "spin_orbit_coupling_included": true, "bare_ionisation_energy_eV": 8.8, "bare_electron_affinity_eV": 2.76}, "film": {"formula": "HfB2", "space_group": "P6/mmm", "lattice_lengths_A": [3.133, 3.133, 3.475], "face": "(11-20)", "cells_in_the_ending": 1, "outer_planes_before_relaxing": "HfB₂, HfB₂ at 1.6 Å", "on_the_relaxed_bare_face": "each element's outermost atom lies at a depth of 0.0 Å for Hf and 0.1 Å for B", "note": "The lattice lengths are the unstrained crystal's, and the bare levels the strained film's.", "bare_work_function_eV": 4.42}, "fit": "4 cells of HfB₂(11-20) on 3 of HfO₂(100), with [0001] along [011], in 75.8 Å² and 222 atoms; the film is strained by +2.3% and −1.8% in the plane and −0.2% along its normal", "values": {"electron_barrier_eV": 2.15, "hole_barrier_eV": 3.89, "work_of_separation_J_per_m2": 2.49, "shortest_distance_across_A": 2.0, "interface_dipole_eV": -0.5}, "standard_errors": {}, "definitions": {"electron_barrier_eV": "The substrate's conduction edge less the Fermi level.", "hole_barrier_eV": "The Fermi level less the substrate's valence edge.", "work_of_separation_J_per_m2": "The energy to part the interface into two relaxed slabs, with the film still strained.", "shortest_distance_across_A": "The shortest distance between an atom of the substrate and one of the film.", "interface_dipole_eV": "How far joining raises the film's levels against the substrate's, from where a common vacuum level puts them."}, "search": ["the learned potential PET-MAD, with D3's dispersion, relaxed 32 placings, and has a work of separation of 2.41 J/m² for this one", "HfO₂ ends, before relaxing and in one cell of its face, in O, O at 0.5 Å, Hf at 1.1 Å, Hf at 1.4 Å (the cut goes through a plane of O₂, and leaves it partly filled, with O)", "HfB₂ ends, before relaxing and in one cell of its face, in HfB₂, HfB₂ at 1.6 Å"], "other_endings": [], "bonding": "shortest distance across 2.00 Å (Hf–O, the film's atom first); contacts within 1.17 times their covalent radii and 0.7 Å of both atoms' shortest: Hf–O 7.9 per nm² at 2.00–2.23 Å, B–Hf 2.6 per nm² at 2.60–2.63 Å", "structure": {"cell_A": [[5.015, 5.037, 0.0], [-10.029, 5.037, 0.0], [0.0, 0.0, 44.8]], "symbols": "O O Hf Hf O O O O Hf Hf O O O O Hf Hf O O O O Hf Hf O O O O Hf Hf O O O O Hf Hf O O O O Hf Hf O O O O Hf Hf O O O O Hf Hf O O O O Hf Hf O O O O Hf Hf O O O O Hf Hf O O O O Hf Hf O O O O Hf Hf O O O O Hf Hf O O O O Hf Hf O O O O Hf Hf O O O O Hf Hf O O O O Hf Hf O O O O Hf Hf O O O O Hf Hf O O Hf B B Hf B B Hf B B Hf B B Hf B B Hf B B Hf B B Hf B B Hf B B Hf B B Hf B B Hf B B Hf B B Hf B B Hf B B Hf B B Hf B B Hf B B Hf B B Hf B B Hf B B Hf B B Hf B B Hf B B Hf B B Hf B B Hf B B Hf B B Hf B B Hf B B Hf B B Hf B B", "substrate_atoms": 126, "positions_from_the_learned_potential_A": [[-5.0, 3.82, 7.08], [-2.55, 6.16, 7.27], [-3.81, 7.57, 8.02], [-1.22, 4.99, 8.2], [-2.29, 8.47, 8.89], [-4.93, 6.32, 9.13], [-4.91, 8.83, 9.67], [-2.28, 5.88, 10.01], [-1.2, 7.55, 10.61], [-3.84, 5.01, 10.93], [-2.84, 8.31, 11.5], [-0.18, 6.3, 11.92], [-5.21, 3.77, 12.23], [-2.87, 5.73, 12.72], [-3.85, 7.56, 13.24], [-1.17, 5.04, 13.58], [-2.15, 8.25, 14.1], [-4.81, 6.3, 14.63], [-4.81, 8.82, 14.79], [-2.15, 5.73, 15.33], [-1.17, 7.56, 15.85], [-3.85, 5.04, 16.19], [-2.87, 8.25, 16.71], [-0.2, 6.3, 17.25], [-5.22, 3.78, 17.4], [-2.87, 5.73, 17.94], [-3.85, 7.56, 18.46], [-1.17, 5.04, 18.8], [-2.15, 8.25, 19.32], [-4.83, 6.3, 19.85], [-4.83, 8.83, 20.12], [-2.18, 5.78, 20.53], [-1.2, 7.53, 21.09], [-3.85, 5.08, 21.44], [-2.79, 8.39, 22.01], [-0.02, 6.43, 22.34], [-5.17, 3.9, 22.86], [-2.6, 5.99, 23.08], [-3.74, 7.52, 23.75], [-1.26, 5.07, 24.25], [-2.23, 8.42, 24.74], [-4.61, 6.07, 24.88], [-5.0, 8.85, 7.08], [-7.57, 6.16, 7.27], [1.2, 2.53, 8.02], [-6.24, 4.99, 8.2], [2.72, 3.43, 8.89], [0.08, 1.29, 9.13], [0.11, 3.79, 9.67], [-7.29, 5.88, 10.01], [-6.21, 7.55, 10.61], [-8.85, 5.01, 10.93], [2.18, 3.27, 11.5], [-5.2, 6.3, 11.92], [-5.21, 8.81, 12.23], [-7.88, 5.73, 12.72], [1.17, 2.52, 13.24], [-6.18, 5.04, 13.58], [2.87, 3.21, 14.1], [0.2, 1.26, 14.63], [0.2, 3.78, 14.79], [-7.16, 5.73, 15.33], [-6.18, 7.56, 15.85], [-8.86, 5.04, 16.19], [2.15, 3.21, 16.71], [-5.22, 6.3, 17.25], [-5.22, 8.82, 17.4], [-7.88, 5.73, 17.94], [1.17, 2.52, 18.46], [-6.18, 5.04, 18.8], [2.87, 3.21, 19.32], [0.18, 1.26, 19.83], [0.17, 3.78, 20.15], [-7.19, 5.8, 20.58], [-6.19, 7.54, 21.08], [-8.85, 5.06, 21.42], [2.24, 3.33, 22.04], [-5.1, 6.41, 22.42], [-5.08, 8.9, 22.91], [-7.79, 5.87, 23.3], [1.24, 2.53, 23.75], [-6.22, 5.05, 24.21], [2.66, 3.61, 24.69], [-0.22, 1.61, 24.82], [0.01, 3.82, 7.08], [2.46, 6.16, 7.27], [-3.81, 2.53, 8.02], [3.79, 4.99, 8.2], [-2.29, 3.43, 8.89], [0.08, 6.32, 9.13], [-4.91, 3.79, 9.67], [2.74, 5.88, 10.01], [-1.2, 2.52, 10.61], [1.18, 5.01, 10.93], [-2.84, 3.27, 11.5], [-0.18, 1.26, 11.92], [-0.19, 3.77, 12.23], [2.15, 5.73, 12.72], [-3.85, 2.52, 13.24], [3.85, 5.04, 13.58], [-2.15, 3.21, 14.1], [0.2, 6.3, 14.63], [-4.81, 3.78, 14.79], [2.87, 5.73, 15.33], [-1.17, 2.52, 15.85], [1.17, 5.04, 16.19], [-2.87, 3.21, 16.71], [-0.2, 1.26, 17.25], [-0.2, 3.78, 17.4], [2.15, 5.73, 17.94], [-3.85, 2.52, 18.46], [3.85, 5.04, 18.8], [-2.15, 3.21, 19.32], [0.19, 6.28, 19.82], [-4.82, 3.78, 20.13], [2.83, 5.78, 20.58], [-1.22, 2.5, 21.06], [1.16, 5.06, 21.43], [-2.75, 3.37, 22.07], [-0.09, 1.35, 22.38], [-0.1, 3.93, 23.02], [2.24, 5.93, 23.23], [-3.85, 2.54, 23.73], [3.83, 5.12, 24.01], [-2.91, 3.98, 24.79], [-0.31, 6.73, 24.85], [0.63, 5.7, 37.72], [-1.9, 5.72, 37.64], [0.65, 3.16, 37.63], [-1.25, 7.59, 36.15], [-0.0, 3.81, 36.13], [-1.25, 5.07, 36.13], [0.63, 5.7, 34.58], [-1.88, 5.7, 34.56], [0.63, 3.18, 34.56], [-1.25, 7.59, 33.01], [0.0, 3.81, 33.01], [-1.25, 5.07, 33.01], [0.62, 5.7, 31.46], [-1.88, 5.7, 31.45], [0.63, 3.18, 31.46], [-1.26, 7.59, 29.88], [0.0, 3.81, 29.91], [-1.26, 5.08, 29.9], [0.61, 5.69, 28.35], [-1.89, 5.71, 28.3], [0.63, 3.19, 28.33], [-1.27, 7.6, 26.55], [0.0, 3.88, 26.82], [-1.24, 5.04, 26.85], [-5.64, 6.96, 37.72], [1.86, 1.94, 37.64], [-5.62, 4.42, 37.63], [2.51, 3.81, 36.15], [-6.27, 5.07, 36.13], [-7.52, 6.33, 36.13], [-5.64, 6.96, 34.58], [1.88, 1.92, 34.56], [-5.64, 4.44, 34.56], [2.51, 3.81, 33.01], [-6.27, 5.07, 33.01], [-7.52, 6.33, 33.01], [-5.64, 6.96, 31.46], [1.88, 1.92, 31.46], [-5.64, 4.44, 31.45], [2.51, 3.81, 29.9], [-6.26, 5.06, 29.9], [-7.52, 6.33, 29.91], [-5.65, 6.95, 28.33], [1.89, 1.93, 28.33], [-5.63, 4.44, 28.3], [2.51, 3.8, 26.71], [-6.3, 5.09, 26.84], [-7.51, 6.29, 26.82], [-1.88, 3.18, 37.72], [-4.41, 3.2, 37.64], [3.16, 5.67, 37.63], [-3.76, 5.07, 36.15], [-2.51, 1.29, 36.13], [-3.76, 2.55, 36.13], [-1.88, 3.18, 34.58], [-4.39, 3.18, 34.56], [3.13, 5.7, 34.56], [-3.76, 5.07, 33.01], [-2.51, 1.29, 33.01], [-3.76, 2.55, 33.01], [-1.88, 3.18, 31.46], [-4.39, 3.18, 31.45], [3.14, 5.7, 31.46], [-3.76, 5.07, 29.88], [-2.51, 1.29, 29.91], [-3.76, 2.55, 29.9], [-1.87, 3.18, 28.34], [-4.4, 3.19, 28.31], [3.14, 5.69, 28.35], [-3.75, 5.05, 26.55], [-2.55, 1.29, 26.85], [-3.7, 2.48, 26.95], [-8.15, 4.44, 37.72], [4.37, 4.46, 37.64], [-3.11, 6.93, 37.63], [0.0, 1.29, 36.15], [-3.76, 7.59, 36.13], [-5.01, 8.85, 36.13], [-8.15, 4.44, 34.58], [4.39, 4.44, 34.56], [-3.13, 6.96, 34.56], [0.0, 1.29, 33.01], [-3.76, 7.59, 33.01], [-5.01, 8.85, 33.01], [-8.15, 4.44, 31.46], [4.39, 4.44, 31.45], [-3.13, 6.96, 31.45], [0.0, 1.29, 29.9], [-3.76, 7.58, 29.9], [-5.01, 8.84, 29.9], [-8.14, 4.45, 28.34], [4.38, 4.44, 28.33], [-3.13, 6.94, 28.3], [-0.01, 1.31, 26.78], [-3.81, 7.66, 26.94], [-4.97, 8.85, 26.81]], "relaxed_positions_A": [[-5.0, 3.82, 7.08], [-2.55, 6.16, 7.27], [-3.81, 7.57, 8.02], [-1.22, 4.99, 8.2], [-2.29, 8.47, 8.89], [-4.93, 6.32, 9.13], [-4.91, 8.83, 9.67], [-2.28, 5.88, 10.01], [-1.2, 7.55, 10.61], [-3.84, 5.01, 10.93], [-2.84, 8.31, 11.5], [-0.18, 6.3, 11.92], [-5.21, 3.77, 12.23], [-2.87, 5.73, 12.72], [-3.85, 7.56, 13.24], [-1.17, 5.04, 13.58], [-2.15, 8.25, 14.1], [-4.81, 6.3, 14.63], [-4.81, 8.82, 14.79], [-2.15, 5.73, 15.33], [-1.17, 7.56, 15.85], [-3.85, 5.04, 16.19], [-2.87, 8.25, 16.71], [-0.2, 6.3, 17.25], [-5.22, 3.78, 17.4], [-2.87, 5.73, 17.94], [-3.85, 7.56, 18.46], [-1.17, 5.04, 18.8], [-2.15, 8.25, 19.32], [-4.82, 6.3, 19.82], [-4.83, 8.83, 20.1], [-2.17, 5.76, 20.52], [-1.19, 7.52, 21.11], [-3.83, 5.05, 21.46], [-2.79, 8.37, 21.99], [-0.02, 6.39, 22.31], [-5.17, 3.87, 22.86], [-2.59, 5.98, 23.07], [-3.74, 7.5, 23.77], [-1.25, 5.02, 24.21], [-2.21, 8.41, 24.68], [-4.62, 6.03, 24.85], [-5.0, 8.85, 7.08], [-7.57, 6.16, 7.27], [1.2, 2.53, 8.02], [-6.24, 4.99, 8.2], [2.72, 3.43, 8.89], [0.08, 1.29, 9.13], [0.11, 3.79, 9.67], [-7.29, 5.88, 10.01], [-6.21, 7.55, 10.61], [-8.85, 5.01, 10.93], [2.18, 3.27, 11.5], [-5.2, 6.3, 11.92], [-5.21, 8.81, 12.23], [-7.88, 5.73, 12.72], [1.17, 2.52, 13.24], [-6.18, 5.04, 13.58], [2.87, 3.21, 14.1], [0.2, 1.26, 14.63], [0.2, 3.78, 14.79], [-7.16, 5.73, 15.33], [-6.18, 7.56, 15.85], [-8.86, 5.04, 16.19], [2.15, 3.21, 16.71], [-5.22, 6.3, 17.25], [-5.22, 8.82, 17.4], [-7.88, 5.73, 17.94], [1.17, 2.52, 18.46], [-6.18, 5.04, 18.8], [2.87, 3.21, 19.32], [0.19, 1.25, 19.8], [0.18, 3.77, 20.12], [-7.17, 5.79, 20.56], [-6.17, 7.54, 21.09], [-8.82, 5.04, 21.42], [2.25, 3.32, 22.02], [-5.11, 6.37, 22.4], [-5.08, 8.86, 22.87], [-7.81, 5.86, 23.25], [1.23, 2.51, 23.76], [-6.24, 5.05, 24.18], [2.69, 3.56, 24.63], [-0.27, 1.6, 24.76], [0.01, 3.82, 7.08], [2.46, 6.16, 7.27], [-3.81, 2.53, 8.02], [3.79, 4.99, 8.2], [-2.29, 3.43, 8.89], [0.08, 6.32, 9.13], [-4.91, 3.79, 9.67], [2.74, 5.88, 10.01], [-1.2, 2.52, 10.61], [1.18, 5.01, 10.93], [-2.84, 3.27, 11.5], [-0.18, 1.26, 11.92], [-0.19, 3.77, 12.23], [2.15, 5.73, 12.72], [-3.85, 2.52, 13.24], [3.85, 5.04, 13.58], [-2.15, 3.21, 14.1], [0.2, 6.3, 14.63], [-4.81, 3.78, 14.79], [2.87, 5.73, 15.33], [-1.17, 2.52, 15.85], [1.17, 5.04, 16.19], [-2.87, 3.21, 16.71], [-0.2, 1.26, 17.25], [-0.2, 3.78, 17.4], [2.15, 5.73, 17.94], [-3.85, 2.52, 18.46], [3.85, 5.04, 18.8], [-2.15, 3.21, 19.32], [0.2, 6.28, 19.79], [-4.82, 3.78, 20.11], [2.84, 5.78, 20.56], [-1.2, 2.51, 21.08], [1.18, 5.05, 21.42], [-2.75, 3.34, 22.05], [-0.11, 1.3, 22.33], [-0.11, 3.87, 22.94], [2.23, 5.9, 23.2], [-3.86, 2.5, 23.76], [3.83, 5.08, 23.96], [-2.89, 3.96, 24.74], [-0.33, 6.7, 24.81], [0.61, 5.68, 37.69], [-1.91, 5.7, 37.61], [0.64, 3.13, 37.61], [-1.26, 7.56, 36.13], [-0.01, 3.79, 36.1], [-1.26, 5.04, 36.1], [0.62, 5.68, 34.56], [-1.89, 5.67, 34.53], [0.62, 3.16, 34.53], [-1.26, 7.56, 32.98], [-0.01, 3.79, 32.99], [-1.26, 5.04, 32.98], [0.62, 5.67, 31.44], [-1.89, 5.68, 31.42], [0.62, 3.16, 31.42], [-1.27, 7.56, 29.86], [-0.01, 3.79, 29.86], [-1.27, 5.05, 29.85], [0.61, 5.66, 28.3], [-1.9, 5.67, 28.27], [0.62, 3.16, 28.27], [-1.29, 7.58, 26.5], [-0.01, 3.87, 26.75], [-1.26, 5.02, 26.81], [-5.65, 6.93, 37.69], [1.85, 1.92, 37.61], [-5.63, 4.39, 37.61], [2.5, 3.79, 36.13], [-6.28, 5.05, 36.1], [-7.53, 6.3, 36.1], [-5.65, 6.93, 34.56], [1.87, 1.89, 34.53], [-5.65, 4.42, 34.53], [2.5, 3.79, 32.98], [-6.28, 5.05, 32.99], [-7.53, 6.3, 32.98], [-5.65, 6.93, 31.43], [1.87, 1.9, 31.42], [-5.65, 4.42, 31.42], [2.5, 3.78, 29.88], [-6.27, 5.04, 29.85], [-7.53, 6.31, 29.86], [-5.66, 6.93, 28.28], [1.88, 1.9, 28.27], [-5.64, 4.42, 28.26], [2.49, 3.76, 26.65], [-6.31, 5.05, 26.8], [-7.52, 6.24, 26.75], [-1.89, 3.16, 37.69], [-4.42, 3.18, 37.61], [3.14, 5.65, 37.61], [-3.77, 5.05, 36.13], [-2.52, 1.27, 36.1], [-3.77, 2.52, 36.1], [-1.89, 3.16, 34.56], [-4.4, 3.15, 34.53], [3.12, 5.68, 34.53], [-3.77, 5.04, 32.98], [-2.52, 1.27, 32.99], [-3.77, 2.53, 32.98], [-1.89, 3.16, 31.43], [-4.4, 3.16, 31.42], [3.12, 5.67, 31.42], [-3.77, 5.04, 29.86], [-2.52, 1.26, 29.86], [-3.78, 2.53, 29.86], [-1.88, 3.16, 28.29], [-4.41, 3.16, 28.26], [3.13, 5.66, 28.28], [-3.75, 5.02, 26.5], [-2.58, 1.26, 26.79], [-3.72, 2.45, 26.89], [-8.16, 4.42, 37.69], [4.36, 4.44, 37.61], [-3.12, 6.91, 37.61], [-0.01, 1.27, 36.13], [-3.77, 7.57, 36.1], [-5.02, 8.82, 36.1], [-8.16, 4.42, 34.56], [4.38, 4.41, 34.53], [-3.14, 6.93, 34.53], [-0.01, 1.27, 32.98], [-3.77, 7.56, 32.99], [-5.02, 8.82, 32.98], [-8.16, 4.42, 31.43], [4.38, 4.41, 31.42], [-3.15, 6.93, 31.42], [-0.01, 1.27, 29.88], [-3.77, 7.56, 29.86], [-5.03, 8.82, 29.85], [-8.15, 4.42, 28.3], [4.37, 4.41, 28.27], [-3.15, 6.91, 28.26], [-0.01, 1.29, 26.71], [-3.81, 7.64, 26.87], [-4.97, 8.83, 26.74]], "largest_force_eV_per_A": 0.069}, "notes_on_the_results": {"warnings": ["HfO₂'s bare levels, and so the dipole, are those of its partly filled plane, and may be far from a real surface's. So may the line-up, where the crystals hardly bond."]}, "run_times": ["structure search with the learned potential PET-MAD and D3 (222 atoms): 284 s on 16 vCPUs (Intel Xeon).", "r²SCAN+rVV10 potentials and edges of a bulk crystal in our DFT code (12 atoms): 10 s on 16 vCPUs (Intel Xeon).", "HSE06 band edges of a bulk crystal in our DFT code (12 atoms): 11 s on 16 vCPUs (AMD EPYC).", "r²SCAN+rVV10 relaxation of a slab in our DFT code, 3 runs (96 to 222 atoms): 89 to 2,674 s each on 16 vCPUs (AMD EPYC).", "r²SCAN+rVV10 single point of a slab in our DFT code (222 atoms): 564 s on 60 vCPUs (AMD EPYC).", "r²SCAN+rVV10 single point of a slab in our DFT code, 2 runs (96 to 126 atoms): 184 to 361 s each on 16 vCPUs (AMD EPYC)."]}